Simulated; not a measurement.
{"series": "P in intermetallic compounds, between the sites", "what_changes": "the host", "about": "These values are gathered from the members' own records, and the series may have further members that aren't given here. A pair of members is compared in the methods that have both. The methods disagree on it if two put it in opposite orders, each by more than any stated margin, and it's otherwise too close to tell if one is within that margin. Signs are counted likewise. A percentage is null where the mean size is within the margin. Agreement between methods doesn't show that they're right.", "quantities": [{"quantity": "the static solution energy from the guest's element, in eV", "methods_and_checks": ["The guest's element is taken as P₂ gas, which is not its standard state. Calculated in VASP, in an ideal crystal, at r²SCAN's structures, which began from learned potentials' searches. The other methods are single points. We found no sound measurement for this sort of guest and host, so these values are unchecked."], "members": [{"member": "Al₃Sc", "r²SCAN": 0.92, "r²SCAN+rVV10": 0.76, "PBEsol": 0.78, "RPBE": 1.15}, {"member": "TiAl", "note": "Its own record lists a doubt.", "r²SCAN+rVV10": -0.18, "PBEsol": -0.45, "RPBE": 0.17}, {"member": "TiAl₃", "r²SCAN": 0.47, "r²SCAN+rVV10": 0.29, "PBEsol": 0.23, "RPBE": 0.83}, {"member": "CoAl", "note": "Its own record lists a doubt.", "r²SCAN": 5.37, "r²SCAN+rVV10": 5.25, "PBEsol": 4.32, "RPBE": 4.55}, {"member": "NiAl", "r²SCAN": 3.34, "r²SCAN+rVV10": 3.21, "PBEsol": 2.7, "RPBE": 3.04}, {"member": "Ni₂Al₃", "note": "In its lowest form the guest has taken a host atom's site, and pushed that atom out.", "r²SCAN": -0.07, "r²SCAN+rVV10": -0.34, "PBEsol": -0.51, "RPBE": 0.29}, {"member": "Ni₃Al", "note": "Its own record lists a doubt.", "r²SCAN+rVV10": -0.65, "PBEsol": -1.03, "RPBE": -0.43}, {"member": "CuAl₂", "r²SCAN": 0.12, "r²SCAN+rVV10": -0.02, "PBEsol": -0.07, "RPBE": 0.17}, {"member": "NbAl₃", "r²SCAN": 3.19, "r²SCAN+rVV10": 3.03, "PBEsol": 2.72, "RPBE": 3.21}, {"member": "Mo₃Al", "r²SCAN": 3.36, "r²SCAN+rVV10": 3.25, "PBEsol": 3.05, "RPBE": 3.37}, {"member": "RuAl", "r²SCAN": 1.83, "r²SCAN+rVV10": 1.73, "PBEsol": 1.62, "RPBE": 2.0}, {"member": "Ru₂Al₃", "r²SCAN": 1.65, "r²SCAN+rVV10": 1.51, "PBEsol": 1.15, "RPBE": 1.61}, {"member": "RhAl", "note": "Its own record lists a doubt.", "r²SCAN": 4.91, "r²SCAN+rVV10": 4.84, "PBEsol": 4.32, "RPBE": 4.44}, {"member": "OsAl", "r²SCAN": 2.74, "r²SCAN+rVV10": 2.6, "PBEsol": 2.44, "RPBE": 2.81}, {"member": "IrAl", "note": "Its own record lists a doubt.", "r²SCAN": 6.02, "r²SCAN+rVV10": 5.91, "PBEsol": 5.26, "RPBE": 5.35}, {"member": "PtAl₂", "note": "In its lowest form the guest has taken a host atom's site, and pushed that atom out. In the lowest interstitial at least one of the host's atoms has left its own site, which may take a high barrier. The values assume that such an atom stays near, though it may go off altogether and leave the guest with a vacancy. By the quicker settings, the guest in the undisturbed crystal lies about 2.0 eV higher, and would have a higher solution energy, a stronger binding to vacancies and perhaps a lower barrier, by up to that much. Its own record lists a doubt.", "r²SCAN": -0.91, "r²SCAN+rVV10": -1.16, "PBEsol": -1.29, "RPBE": -0.47}, {"member": "AuAl₂", "note": "In its lowest form the guest has taken a host atom's site, and pushed that atom out. In the lowest interstitial at least one of the host's atoms has left its own site, which may take a high barrier. The values assume that such an atom stays near, though it may go off altogether and leave the guest with a vacancy. By the quicker settings, the guest in the undisturbed crystal lies about 0.4 eV higher, and would have a higher solution energy, a stronger binding to vacancies and perhaps a lower barrier, by up to that much. Its own record lists a doubt.", "r²SCAN": 0.78, "r²SCAN+rVV10": 0.53, "PBEsol": 0.43, "RPBE": 1.18}]}, {"quantity": "the static migration barrier in the easiest direction, in eV", "methods_and_checks": ["Calculated in VASP, in an ideal crystal, at r²SCAN's structures, which began from learned potentials' searches. The other methods are single points. We found no sound measurement for this sort of guest and host, so these values are unchecked."], "members": [{"member": "Al₃Sc", "note": "With vacancies in equilibrium, r²SCAN has at most about 10^-12 of the guests as interstitials at 400 °C.", "r²SCAN": 1.87, "r²SCAN+rVV10": 1.9, "PBEsol": 1.63, "RPBE": 1.55}, {"member": "TiAl", "note": "With vacancies in equilibrium, r²SCAN has at most about 10^-12 of the guests as interstitials at 400 °C. Its own record lists a doubt.", "r²SCAN": 1.73, "r²SCAN+rVV10": 1.73, "PBEsol": 1.69, "RPBE": 1.59}, {"member": "TiAl₃", "note": "With vacancies in equilibrium, r²SCAN has at most about 10^-14 of the guests as interstitials at 400 °C.", "r²SCAN": 1.49, "r²SCAN+rVV10": 1.52, "PBEsol": 1.29, "RPBE": 1.17}, {"member": "CoAl", "note": "With vacancies in equilibrium, r²SCAN has at most about 10^-39 of the guests as interstitials at 400 °C. Its own record lists a doubt.", "r²SCAN": 0.21, "r²SCAN+rVV10": 0.2, "PBEsol": 0.21, "RPBE": 0.23}, {"member": "NiAl", "note": "With vacancies in equilibrium, r²SCAN has at most about 10^-23 of the guests as interstitials at 400 °C.", "r²SCAN": 0.17, "r²SCAN+rVV10": 0.17, "PBEsol": 0.21, "RPBE": 0.22}, {"member": "Ni₂Al₃", "note": "In its lowest form the guest has taken a host atom's site, and pushed that atom out. With vacancies in equilibrium, r²SCAN has at most about 10^-3 of the guests as interstitials at 400 °C. Its own record lists a doubt.", "r²SCAN": 1.0, "r²SCAN+rVV10": 1.03, "PBEsol": 0.86, "RPBE": 0.66}, {"member": "Ni₃Al", "note": "With vacancies in equilibrium, r²SCAN has at most about 10^-13 of the guests as interstitials at 400 °C. Its own record lists a doubt.", "r²SCAN": 1.74, "r²SCAN+rVV10": 1.75, "PBEsol": 1.86, "RPBE": 1.62}, {"member": "CuAl₂", "note": "With vacancies in equilibrium, r²SCAN has at most about 10^-4 of the guests as interstitials at 400 °C.", "r²SCAN": 0.5, "r²SCAN+rVV10": 0.49, "PBEsol": 0.38, "RPBE": 0.38}, {"member": "NbAl₃", "note": "With vacancies in equilibrium, r²SCAN has at most about 10^-25 of the guests as interstitials at 400 °C.", "r²SCAN": 0.7, "r²SCAN+rVV10": 0.71, "PBEsol": 0.64, "RPBE": 0.59}, {"member": "Mo₃Al", "note": "With vacancies in equilibrium, r²SCAN has at most about 10^-31 of the guests as interstitials at 400 °C.", "r²SCAN": 0.24, "r²SCAN+rVV10": 0.24, "PBEsol": 0.2, "RPBE": 0.22}, {"member": "RuAl", "note": "With vacancies in equilibrium, r²SCAN has at most about 10^-24 of the guests as interstitials at 400 °C.", "r²SCAN": 0.36, "r²SCAN+rVV10": 0.34, "PBEsol": 0.32, "RPBE": 0.34}, {"member": "Ru₂Al₃", "note": "With vacancies in equilibrium, r²SCAN has at most about 10^-21 of the guests as interstitials at 400 °C.", "r²SCAN": 1.24, "r²SCAN+rVV10": 1.24, "PBEsol": 1.25, "RPBE": 1.26}, {"member": "RhAl", "note": "With vacancies in equilibrium, r²SCAN has at most about 10^-23 of the guests as interstitials at 400 °C. Its own record lists a doubt.", "r²SCAN": 0.59, "r²SCAN+rVV10": 0.59, "PBEsol": 0.59, "RPBE": 0.55}, {"member": "OsAl", "note": "With vacancies in equilibrium, r²SCAN has at most about 10^-26 of the guests as interstitials at 400 °C.", "r²SCAN": 0.55, "PBEsol": 0.49, "RPBE": 0.52}, {"member": "IrAl", "note": "With vacancies in equilibrium, r²SCAN has at most about 10^-24 of the guests as interstitials at 400 °C. Its own record lists a doubt.", "r²SCAN": 0.63, "r²SCAN+rVV10": 0.63, "PBEsol": 0.64, "RPBE": 0.6}, {"member": "PtAl₂", "note": "In its lowest form the guest has taken a host atom's site, and pushed that atom out. In the lowest interstitial at least one of the host's atoms has left its own site, which may take a high barrier. The values assume that such an atom stays near, though it may go off altogether and leave the guest with a vacancy. By the quicker settings, the guest in the undisturbed crystal lies about 2.0 eV higher, and would have a higher solution energy, a stronger binding to vacancies and perhaps a lower barrier, by up to that much. Its own record lists a doubt.", "r²SCAN": 2.24, "r²SCAN+rVV10": 2.32, "PBEsol": 2.13, "RPBE": 1.88}, {"member": "AuAl₂", "note": "In its lowest form the guest has taken a host atom's site, and pushed that atom out. In the lowest interstitial at least one of the host's atoms has left its own site, which may take a high barrier. The values assume that such an atom stays near, though it may go off altogether and leave the guest with a vacancy. By the quicker settings, the guest in the undisturbed crystal lies about 0.4 eV higher, and would have a higher solution energy, a stronger binding to vacancies and perhaps a lower barrier, by up to that much. With vacancies in equilibrium, r²SCAN has at most about 10^-5 of the guests as interstitials at 400 °C. Its own record lists a doubt.", "r²SCAN": 1.11, "r²SCAN+rVV10": 1.17, "PBEsol": 1.05, "RPBE": 0.82}]}, {"quantity": "log₁₀ of a lone interstitial's diffusivity in m²/s, in the fastest direction at 400 °C, by transition-state theory with the guest's own vibrations", "methods_and_checks": ["Calculated in VASP, in an ideal crystal, at r²SCAN's structures, which began from learned potentials' searches. The other methods are single points. We found no sound measurement for this sort of guest and host, so these values are unchecked."], "members": [{"member": "Al₃Sc", "note": "With vacancies in equilibrium, r²SCAN has at most about 10^-12 of the guests as interstitials at 400 °C.", "r²SCAN": -20.3, "r²SCAN+rVV10": -20.5, "PBEsol": -18.5, "RPBE": -17.9}, {"member": "TiAl", "note": "With vacancies in equilibrium, r²SCAN has at most about 10^-12 of the guests as interstitials at 400 °C. Its own record lists a doubt.", "r²SCAN": -18.2, "r²SCAN+rVV10": -18.1, "PBEsol": -17.8, "RPBE": -17.2}, {"member": "TiAl₃", "note": "With vacancies in equilibrium, r²SCAN has at most about 10^-14 of the guests as interstitials at 400 °C.", "r²SCAN": -16.4, "r²SCAN+rVV10": -16.6, "PBEsol": -15.2, "RPBE": -14.4}, {"member": "CoAl", "note": "With vacancies in equilibrium, r²SCAN has at most about 10^-39 of the guests as interstitials at 400 °C. Its own record lists a doubt.", "r²SCAN": -8.7, "r²SCAN+rVV10": -8.7, "PBEsol": -8.8, "RPBE": -9.0}, {"member": "NiAl", "note": "With vacancies in equilibrium, r²SCAN has at most about 10^-23 of the guests as interstitials at 400 °C.", "r²SCAN": -8.6, "r²SCAN+rVV10": -8.5, "PBEsol": -8.7, "RPBE": -8.8}, {"member": "Ni₂Al₃", "note": "In its lowest form the guest has taken a host atom's site, and pushed that atom out. With vacancies in equilibrium, r²SCAN has at most about 10^-3 of the guests as interstitials at 400 °C. Its own record lists a doubt.", "r²SCAN": -13.7, "r²SCAN+rVV10": -14.0, "PBEsol": -12.6, "RPBE": -11.2}, {"member": "Ni₃Al", "note": "With vacancies in equilibrium, r²SCAN has at most about 10^-13 of the guests as interstitials at 400 °C. Its own record lists a doubt.", "r²SCAN": -18.1, "r²SCAN+rVV10": -18.2, "PBEsol": -18.9, "RPBE": -17.2}, {"member": "CuAl₂", "note": "With vacancies in equilibrium, r²SCAN has at most about 10^-4 of the guests as interstitials at 400 °C.", "r²SCAN": -10.1, "r²SCAN+rVV10": -10.1, "PBEsol": -9.5, "RPBE": -9.3}, {"member": "NbAl₃", "note": "With vacancies in equilibrium, r²SCAN has at most about 10^-25 of the guests as interstitials at 400 °C.", "r²SCAN": -11.8, "r²SCAN+rVV10": -11.8, "PBEsol": -11.3, "RPBE": -11.0}, {"member": "Mo₃Al", "note": "With vacancies in equilibrium, r²SCAN has at most about 10^-31 of the guests as interstitials at 400 °C.", "r²SCAN": -8.5, "r²SCAN+rVV10": -8.5, "PBEsol": -8.2, "RPBE": -8.3}, {"member": "RuAl", "note": "With vacancies in equilibrium, r²SCAN has at most about 10^-24 of the guests as interstitials at 400 °C.", "r²SCAN": -9.0, "r²SCAN+rVV10": -8.9, "PBEsol": -8.7, "RPBE": -8.9}, {"member": "Ru₂Al₃", "note": "With vacancies in equilibrium, r²SCAN has at most about 10^-21 of the guests as interstitials at 400 °C.", "r²SCAN": -15.6, "r²SCAN+rVV10": -15.6, "PBEsol": -15.7, "RPBE": -15.7}, {"member": "RhAl", "note": "With vacancies in equilibrium, r²SCAN has at most about 10^-23 of the guests as interstitials at 400 °C. Its own record lists a doubt.", "r²SCAN": -11.3, "r²SCAN+rVV10": -11.3, "PBEsol": -11.3, "RPBE": -10.9}, {"member": "OsAl", "note": "With vacancies in equilibrium, r²SCAN has at most about 10^-26 of the guests as interstitials at 400 °C.", "r²SCAN": -10.2, "r²SCAN+rVV10": -10.1, "PBEsol": -9.7, "RPBE": -10.0}, {"member": "IrAl", "note": "With vacancies in equilibrium, r²SCAN has at most about 10^-24 of the guests as interstitials at 400 °C. Its own record lists a doubt.", "r²SCAN": -11.6, "r²SCAN+rVV10": -11.6, "PBEsol": -11.7, "RPBE": -11.4}, {"member": "PtAl₂", "note": "In its lowest form the guest has taken a host atom's site, and pushed that atom out. In the lowest interstitial at least one of the host's atoms has left its own site, which may take a high barrier. The values assume that such an atom stays near, though it may go off altogether and leave the guest with a vacancy. By the quicker settings, the guest in the undisturbed crystal lies about 2.0 eV higher, and would have a higher solution energy, a stronger binding to vacancies and perhaps a lower barrier, by up to that much. Its own record lists a doubt.", "r²SCAN": -23.3, "r²SCAN+rVV10": -23.9, "PBEsol": -22.5, "RPBE": -20.6}, {"member": "AuAl₂", "note": "In its lowest form the guest has taken a host atom's site, and pushed that atom out. In the lowest interstitial at least one of the host's atoms has left its own site, which may take a high barrier. The values assume that such an atom stays near, though it may go off altogether and leave the guest with a vacancy. By the quicker settings, the guest in the undisturbed crystal lies about 0.4 eV higher, and would have a higher solution energy, a stronger binding to vacancies and perhaps a lower barrier, by up to that much. With vacancies in equilibrium, r²SCAN has at most about 10^-5 of the guests as interstitials at 400 °C. Its own record lists a doubt.", "r²SCAN": -14.8, "r²SCAN+rVV10": -15.4, "PBEsol": -14.5, "RPBE": -12.7}], "agreement": {"margin": 0.3, "all methods": {"on_each_member's_sign": {"agree": 17, "disagree": 0}, "on_each_pair's_order": {"agree": 119, "disagree": 2, "too_close_to_tell": 15}}, "r²SCAN+rVV10 against r²SCAN": {"on_each_member's_sign": {"agree": 17, "disagree": 0}, "on_each_pair's_order": {"agree": 127, "disagree": 0, "too_close_to_tell": 9}, "mean_difference": -0.0941, "mean_absolute_difference_as_percent_of_the_mean_size": 1.0, "mean_absolute_difference_in_changes_between_members_as_percent_of_their_mean_size": 4.4}, "PBEsol against r²SCAN": {"on_each_member's_sign": {"agree": 17, "disagree": 0}, "on_each_pair's_order": {"agree": 124, "disagree": 2, "too_close_to_tell": 10}, "mean_difference": 0.388, "mean_absolute_difference_as_percent_of_the_mean_size": 3.9, "mean_absolute_difference_in_changes_between_members_as_percent_of_their_mean_size": 13.1}, "RPBE against r²SCAN": {"on_each_member's_sign": {"agree": 17, "disagree": 0}, "on_each_pair's_order": {"agree": 121, "disagree": 1, "too_close_to_tell": 14}, "mean_difference": 0.924, "mean_absolute_difference_as_percent_of_the_mean_size": 7.3, "mean_absolute_difference_in_changes_between_members_as_percent_of_their_mean_size": 22.4}}}]}